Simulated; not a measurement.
{"formula": "Ba2LuO3Br", "space_group": "P4/nmm", "property": "band gap", "method": {"name": "HSE06, without phonons or spin–orbit coupling, but for the values that name the coupling", "program": "dft", "known_error": "In our tests on crystals other than halides to which it gave 4 to 6 eV, HSE06 missed 14 measured band gaps by 0.4 eV on average, nearly always too narrow, and 28 edges of absorption by as much, either way."}, "notes": ["The change that spin–orbit coupling makes to the gap is from HSE06 made self-consistent with it."], "structure": {"origin_choice": 2, "cell": {"a": 4.352, "c": 15.318}, "sites": [["Ba", "2c", 0.25, 0.25, 0.0922], ["Ba", "2c", 0.25, 0.25, 0.3394], ["Lu", "2c", 0.25, 0.25, 0.7909], ["O", "2c", 0.25, 0.25, 0.9267], ["O", "4f", 0.75, 0.25, 0.2301], ["Br", "2c", 0.25, 0.25, 0.578]], "relaxed_in": "r²SCAN", "starting_structure": "a guess, made by putting other elements into another crystal's structure, and relaxing or resizing it with learned potentials"}, "values": {"band_gap_eV": 4.88, "gap_type": "direct", "valence_top_at": "Γ", "conduction_bottom_at": "Γ", "least_direct_gap_eV": 4.88, "band_gap_with_spin_orbit_eV": 4.79, "least_direct_gap_with_spin_orbit_eV": 4.79}, "ground_state": {"method": "r²SCAN", "program": "dft", "energy_above_hull_meV_per_atom": 0, "band_gap_eV": 3.65, "magnetic_order": "none"}, "run_times": {"this_property": ["HSE06 single point with band energies (14 atoms, 18 k-points, bands at 2 k-points): 7 s on 16 vCPUs (AMD EPYC).", "r²SCAN+SOC single point with band energies (14 atoms, 32 k-points, with a search for the band edges over many further k-points): 9 s on 16 vCPUs (AMD EPYC).", "HSE06+SOC single point (14 atoms, 18 k-points): 55 s on 16 vCPUs (AMD EPYC).", "Together these used 19 vCPU-minutes."]}}